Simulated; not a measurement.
{"property": "nucleation of a metal on a surface: a small cluster, flat against heaped", "metal": "Mg", "atoms": 4, "substrate": "bare GaAs(110)", "series": ["Mg clusters on bare GaAs(110), by the number of atoms", "Clusters of 4 atoms on bare GaAs(110), by the metal", "Clusters of 4 Mg atoms, by the substrate"], "slab": "The slab was cut from the bulk crystal, with 5 atomic layers and a bare, relaxed back. The lowest 2 are held. Its cell has 60 atoms.", "method": "Plane-wave PAW DFT, with a dipole correction, a 2×2 k-mesh shifted off Γ and 0.03 eV of Gaussian smearing, from which the energies are extrapolated to none. r²SCAN+rVV10 (cutoff 450 eV) chose the structures. PBEsol (420 eV) and rev-vdW-DF2 (420 eV) relaxed those again wherever they give a value, with no wider search. All are on r²SCAN+rVV10's lattice. HSE06+D3(BJ) (420 eV) gives single points on r²SCAN+rVV10's structures. In the DFT code each final energy had a search for lower electronic states with collinear spins, which doesn't try every magnetic order. There is no spin–orbit, zero-point or thermal term, and no vibrations were calculated. The free atom is in each method's lowest state, which needn't be the real atom's.", "search": "The learned potentials PET-MAD-S v1.6.0 and PET-OMat-S v1.0.0 (with D3) and a third one relaxed 450 random, grown and altered starts, and any that split or came within 4.3 Å of its periodic image was dropped. r²SCAN+rVV10 at 450 eV on a 1×1 k-mesh shifted off Γ began to relax 18 of their low structures, and went on with 9, of which 5 had the full settings. A potential also chose some of the relaxations' steps, but every structure here ends on DFT's own forces (at most 0.06 eV/Å, or 0.08 in the other relaxed methods).", "definitions": "A cluster is heaped if an atom sits on top of others, or stands over 1.2 Å above one and clearly further from the slab, so an upright one counts. Any other is called flat, and can be tilted, puckered or even three-dimensional. Either may be a saddle. One under which a bond of the slab has parted counts apart, as reacted. Reactions, alloying and defects weren't searched for. But for their difference, the energies are of the lower of flat and heaped, and a positive binding is a gain.", "known_errors": "This method missed our own marks against measurements. In r²SCAN+rVV10, dimers' binding on metals had a median error of 47% (0.09 eV; always guessing the measured median gives 34%), too strong in 6 of 14, with the right sign in 10 of 11 changes over 0.1 eV. Lone atoms' binding, nearly all on metals, had a median error of 26% (0.53 eV; always guessing the measured median gives 15%), too strong in 21 of 26, with the right sign in 48 of 62 changes over 0.1 eV. Whether the flat cluster of six is the lower gave the observed wetting in 50 of 59 pairs, and wrongly said 'wets' in 9 and 'does not wet' in 0, while guessing that metals alone are wetted gets 50. No nitride, silica or passivated face was among these. A search of twice the effort from another seed, on 25 random pairs of this sort, ended over 0.1 eV lower for 8 of 129 structures and as much higher for 1 (by at most 1.2 eV, or 11% of that one's binding against free atoms). It found 6 forms that the first hadn't, and missed 3. With a denser mesh (and a metal one layer thicker) or a wider sheet, the binding per atom of 12 clusters of four against free atoms moved by at most 0.09 eV (2%). Heaped less flat moved by at most 0.11 eV (10% of its mean size), but for one case whose new search missed the lowest heap, by 2.0 eV.", "doubts": ["Some of these results are doubtful; see the notes after them."], "note": "Its flat form's atoms differ in height by 1.6 Å, so that form isn't a level layer.", "energies_eV": {"heaped less flat, for the whole cluster (positive if flat is lower)": {"r²SCAN+rVV10": 1.58, "PBEsol": 1.35, "rev-vdW-DF2": 1.32, "HSE06+D3(BJ)": 1.59}, "binding per atom, against lone adatoms": {"r²SCAN+rVV10": -0.02, "PBEsol": -0.03, "rev-vdW-DF2": -0.05, "HSE06+D3(BJ)": 0.01}, "binding of the last atom, against a lone adatom": {"r²SCAN+rVV10": -0.12, "PBEsol": -0.17, "rev-vdW-DF2": -0.2}, "energy per atom over the bulk metal": {"r²SCAN+rVV10": 0.21, "PBEsol": 0.22, "rev-vdW-DF2": 0.13}, "binding per atom, against free atoms": {"r²SCAN+rVV10": 1.61, "PBEsol": 1.49, "rev-vdW-DF2": 1.24, "HSE06+D3(BJ)": 1.62}, "binding against two clusters, of 2 and 2 atoms": {"r²SCAN+rVV10": 0.57, "PBEsol": 0.42, "rev-vdW-DF2": 0.45, "HSE06+D3(BJ)": 0.61}}, "agreement_on_the_sign": {"heaped less flat, for the whole cluster (positive if flat is lower)": "all 4 methods agree", "binding per atom, against lone adatoms": "too close to tell, as a value is within 0.04 eV of zero"}, "changes_of_form": ["Of the heaped structures that r²SCAN+rVV10 followed, 7 became flat and 1 fell apart. So the one that is given may be barely stable, or a saddle."], "structures_in_r²SCAN+rVV10": {"surface_cell_ang": [[11.98, 0.0], [0.0, 11.3]], "flat": {"shape": "three-dimensional", "raised_atoms": 0, "distances_between_neighbours_ang": [2.93, 3.06, 3.62, 3.84], "each_atom's_nearest_in_the_slab_ang": ["As 2.61, Ga 2.66, As 2.68", "As 2.65, Ga 2.75", "Ga 2.76, As 2.98", "Ga 2.64, As 2.67"], "heights_over_the_clean_slab's_highest_atom_but_H_ang": [0.68, 1.32, 2.29, 1.02], "largest_move_of_a_slab_atom_but_H_ang": 0.9, "bader_charge_e": 4.34, "atoms'_Hirshfeld_moments_muB": [0.0, 0.0, 0.0, 0.0], "moment_of_the_cell_muB": 0.0, "highest_filled_and_lowest_empty_level_on_the_mesh_from_the_vacuum_eV": [-4.26, -2.96], "binding_within_the_cluster_lifted_off_and_frozen_eV": 0.66, "binding_of_that_frozen_cluster_to_the_slab_eV": 5.76, "distance_to_its_periodic_image_ang": 5.4, "atoms_from_its_middle_ang": ["Mg 0.50 -3.93 -0.65", "Mg 1.26 1.98 -0.01", "Mg -0.01 -0.48 0.96", "Mg -1.75 2.43 -0.31"], "nearest_slab_atoms_ang": ["As -1.41 -5.54 -1.39", "Ga -3.49 4.20 -1.23", "As 2.49 0.14 -1.48", "Ga 0.56 -1.43 -1.56", "As -1.47 0.09 -1.56", "As 2.44 -5.62 -1.39", "Ga 0.46 4.13 -1.52", "As 0.53 -2.80 -3.61"]}, "heaped": {"shape": "three-dimensional", "raised_atoms": 1, "distances_between_neighbours_ang": [2.8, 3.03, 3.08, 3.14, 3.29], "each_atom's_nearest_in_the_slab_ang": ["Ga 2.58", "As 2.62, Ga 2.78", "Ga 2.78, Ga 2.84, As 2.89, As 2.90", "As 3.27"], "heights_over_the_clean_slab's_highest_atom_but_H_ang": [2.33, 1.07, 0.62, 2.92], "largest_move_of_a_slab_atom_but_H_ang": 0.82, "atoms'_Hirshfeld_moments_muB": [0.0, 0.0, 0.0, 0.0], "moment_of_the_cell_muB": 0.0, "highest_filled_and_lowest_empty_level_on_the_mesh_from_the_vacuum_eV": [-4.04, -3.26], "binding_within_the_cluster_lifted_off_and_frozen_eV": 0.95, "binding_of_that_frozen_cluster_to_the_slab_eV": 3.89, "distance_to_its_periodic_image_ang": 7.7, "atoms_from_its_middle_ang": ["Mg 0.68 -2.36 0.59", "Mg 1.55 0.56 -0.66", "Mg -1.28 1.68 -1.12", "Mg -0.95 0.12 1.18"], "nearest_slab_atoms_ang": ["Ga 1.07 -2.91 -1.89", "As 3.00 -1.23 -1.91", "Ga 1.11 2.98 -1.94", "Ga -3.05 3.43 -2.36", "As -0.93 4.48 -1.71", "As -0.84 -1.09 -1.85", "As -2.93 1.57 -3.96", "Ga -0.88 0.14 -4.01"]}}, "states_in_HSE06+D3(BJ)": {"flat": {"moment_of_the_cell_muB": 0.0, "highest_filled_and_lowest_empty_level_on_the_mesh_from_the_vacuum_eV": [-4.35, -2.77]}, "heaped": {"moment_of_the_cell_muB": 0.0, "highest_filled_and_lowest_empty_level_on_the_mesh_from_the_vacuum_eV": [-4.11, -3.08]}, "clean slab": {"band_edges_from_the_vacuum_on_a_2x2_mesh_through_Gamma_eV": [-5.33, -4.0]}, "D3's_part_of_heaped_less_flat_which_can_jump_with_coordination_eV": 0.11}, "lone_adatom": {"binding_against_the_free_atom_eV": {"r²SCAN+rVV10": 1.63, "PBEsol": 1.52, "rev-vdW-DF2": 1.29, "HSE06+D3(BJ)": 1.6}, "in_r²SCAN+rVV10": {"each_atom's_nearest_in_the_slab_ang": ["Ga 2.59, As 2.75, As 2.75"], "heights_over_the_clean_slab's_highest_atom_but_H_ang": [0.79], "largest_move_of_a_slab_atom_but_H_ang": 0.73, "bader_charge_e": 1.38, "atoms'_Hirshfeld_moments_muB": [0.0], "moment_of_the_cell_muB": 0.0, "highest_filled_and_lowest_empty_level_on_the_mesh_from_the_vacuum_eV": [-4.75, -3.52]}}, "free_atom's_unpaired_electrons": {"r²SCAN+rVV10": 0.0, "PBEsol": 0.0, "rev-vdW-DF2": 0.0, "HSE06+D3(BJ)": 0.0}, "bulk_metal_cohesive_energy_eV": {"r²SCAN+rVV10": 1.82, "PBEsol": 1.72, "rev-vdW-DF2": 1.37}, "clean_slab_in_r²SCAN+rVV10": {"band_edges_from_the_vacuum_on_a_2x2_mesh_through_Gamma_eV": [-5.17, -4.16]}, "other_runs": "Those of the lone adatom, the clean slab and the other references are in this pair's record of two atoms, and each smaller cluster's in its own.", "notes_on_the_results": {"doubts": ["Under the flat cluster of 3, a slab atom over 4.5 Å away moved by 1.4 Å, so its energy may include a change of the surface itself.", "With 4 Mg a learned potential gave a lower structure that came too near its periodic image, such as an endless chain, so a larger cell may hold a lower and longer shape."]}, "run_times": ["relaxations with a learned potential, and not DFT, 5 runs (64 atoms): 1 to 22 s each on one shared H100.", "search for a cluster's structures on the learned potential PET-MAD-S v1.6.0 (64 atoms): 443 s on 8 vCPUs (AMD EPYC).", "search for a cluster's structures on the learned potential PET-OMat-S v1.0.0 (64 atoms): 388 s on 8 vCPUs (AMD EPYC).", "r²SCAN+rVV10 points of a first look at a cluster, in the DFT code, 7 runs (64 atoms): 12 to 18 s each on one H100.", "r²SCAN+rVV10 points of a first look at a cluster (first steps chosen on PET-OMat-S v1.0.0, corrected to them), in the DFT code, 7 runs (64 atoms): 18 to 31 s each on one H100.", "r²SCAN+rVV10 points of a first look at a cluster (first steps chosen on PET-MAD-S v1.6.0, corrected to them), in the DFT code, 4 runs (64 atoms): 19 to 26 s each on one H100.", "r²SCAN+rVV10 points that relax a cluster, in the DFT code, 4 runs (64 atoms): 8 to 16 s each on one H100.", "r²SCAN+rVV10 points that relax a cluster (first steps chosen on PET-OMat-S v1.0.0, corrected to them), in the DFT code, 4 runs (64 atoms): 20 to 49 s each on one H100.", "r²SCAN+rVV10 points that relax a cluster (first steps chosen on PET-MAD-S v1.6.0, corrected to them), in the DFT code (64 atoms): 45 s on one H100.", "r²SCAN+rVV10 points that relax a cluster, with the search for lower states, in the DFT code, 4 runs (64 atoms): 19 to 44 s each on one H100.", "r²SCAN+rVV10 points that relax a cluster, with the search for lower states (first steps chosen on PET-OMat-S v1.0.0, corrected to them), in the DFT code, 2 runs (64 atoms): 65 to 92 s each on one H100.", "PBEsol points that relax a cluster, with the search for lower states, in the DFT code, 2 runs (64 atoms): 16 to 21 s each on one H100.", "rev-vdW-DF2 points that relax a cluster, with the search for lower states, in the DFT code, 2 runs (64 atoms): 18 to 19 s each on one H100.", "HSE06+D3(BJ) single point of a cluster on its slab, with the search for lower states, in the DFT code, 2 runs (64 atoms): 44 to 49 s each on one H100.", "r²SCAN+rVV10 single points of a cluster lifted off its slab, with the search for lower states, in the DFT code, 2 runs (4 atoms): 10 to 18 s each on one H100."]}